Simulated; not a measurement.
{"material": "I4/mmm Rb₂CaH₄(001) on Ia-3 Sc₂O₃(100)", "family": "junctions of semiconductors and insulators", "design": {"substrate": "Sc2O3", "film": "Rb2CaH4", "fit": 1}, "method": "One abrupt interface between two stoichiometric slabs in vacuum, at 0 K, with the film strained to the substrate. Indices are on the axes of each space group's standard setting. Each crystal was relaxed beforehand in r²SCAN+rVV10 in VASP. The learned potential PET-MAD ranked its faces and endings, and with D3 chose the arrangement, and but for magnetic metals and some other magnets set the film's thinning and inner displacements and each slab's far face, which DFT holds as they are. r²SCAN+rVV10 in our DFT code (PAW, 480 eV, dipole correction) relaxed up to 6 Å on each side of the interface, and the same atoms of each slab alone, for up to three pairs of endings. The values are those of the pair with the highest work of separation less the cost of its two cuts, which is the potential's less what the bare slabs gain in DFT. Band edges are those of the unstrained bulk crystals in HSE06, plus any spin–orbit shift from r²SCAN in VASP, lined up by the atoms' potentials in each slab's middle, and followed to the interface along any field there.", "check_against_measurements": {"summary": "The valence offsets were compared with published measurements on 103 pairs, whatever face was measured, and the conduction offsets on 40, many of them derived from measured gaps. They were 0.91 and 0.93 eV off (root mean square). Half of the valence offsets were within 0.38 eV, but 19 missed by over 1 eV, and the worst by 3.9 eV. Sorted afterwards, those with a face that is said to be made neutral by a partly filled plane, or with a warning of a field, did no better than predicting no change, and those with a gap of over 6 eV were about 1.2 eV off. The work and the dipole are unchecked. About a fifth of the library was added after this comparison: most of its magnets, ordered alloys and semimetals, every crystal of over 24 atoms, and those with Pr, Nd or a noble gas.", "properties": {"valence offset": {"bar": "missed, with a mean error in a change of 0.92 eV, against a bar of 0.35 and 1.76 for predicting no change", "least_change_taken_as_resolved": "0.95 eV"}, "conduction offset": {"bar": "missed, with a mean error in a change of 0.70 eV, against a bar of 0.35 and 1.42 for predicting no change", "least_change_taken_as_resolved": "0.95 eV"}}}, "known_limit": "Our DFT code often warns that a k-mesh, which is shifted off Γ, lacks the crystal's symmetry. For 107 bulk crystals with that warning, the HSE06 gaps were within 0.1 eV of VASP's. Its effect on the slabs is untested.", "warnings": ["Only those faces of Sc₂O₃ that have small cells were tried, so it may have one of lower energy.", "Nothing tests how far the two crystals would react in time, or whether this interface could be grown. Other faces, endings or oxygen contents can give very different values."], "caution": "Some of these results are doubtful; see the notes after them.", "substrate": {"formula": "Sc2O3", "space_group": "Ia-3", "lattice_lengths_A": [9.841, 9.841, 9.841], "face": "(100)", "cells_in_the_ending": 1, "outer_planes_before_relaxing": "O, Sc₂ at 1.2 Å, Sc₂ at 1.5 Å, O₇ at 2.3 Å (the cut goes through a plane of O₈, and leaves it partly filled, with O)", "on_the_relaxed_bare_face": "each element's outermost atom lies at a depth of 0.0 Å for O and 1.2 Å for Sc", "hse06_gap_eV": 5.69, "r2scan_rvv10_gap_without_spin_orbit_coupling_eV": 4.42, "spin_orbit_coupling_included": false, "bare_ionisation_energy_eV": 6.22, "bare_electron_affinity_eV": 0.54}, "film": {"formula": "Rb2CaH4", "space_group": "I4/mmm", "lattice_lengths_A": [4.459, 4.459, 14.713], "face": "(001)", "cells_in_the_ending": 1, "outer_planes_before_relaxing": "RbH, CaH₂ at 2.3 Å", "on_the_relaxed_bare_face": "each element's outermost atom lies at a depth of 0.0 Å for H, 0.1 Å for Rb and 2.3 Å for Ca", "note": "The lattice lengths are the unstrained crystal's, and the bare levels the strained film's.", "hse06_gap_eV": 4.43, "r2scan_rvv10_gap_without_spin_orbit_coupling_eV": 3.72, "spin_orbit_coupling_included": true, "bare_ionisation_energy_eV": 4.6, "bare_electron_affinity_eV": 0.17}, "fit": "5 cells of Rb₂CaH₄(001) on 1 of Sc₂O₃(100), with [120] along [001], in 96.9 Å² and 265 atoms; the film is strained by −1.3% and −1.3% in the plane and +0.6% along its normal", "values": {"valence_offset_eV": 1.31, "conduction_offset_eV": 0.05, "work_of_separation_J_per_m2": 1.13, "shortest_distance_across_A": 2.02, "interface_dipole_eV": -0.32, "alignment": "between types I and II, as the two conduction edges are nearly level"}, "standard_errors": {}, "definitions": {"valence_offset_eV": "The film's valence edge less the substrate's.", "conduction_offset_eV": "The film's conduction edge less the substrate's.", "work_of_separation_J_per_m2": "The energy to part the interface into two relaxed slabs, with the film still strained.", "shortest_distance_across_A": "The shortest distance between an atom of the substrate and one of the film.", "interface_dipole_eV": "How far joining raises the film's levels against the substrate's, from where a common vacuum level puts them."}, "search": ["the learned potential PET-MAD, with D3's dispersion, relaxed 32 placings of 2 pairs of endings, and has a work of separation of 1.27 J/m² for this one", "Sc₂O₃ ends, before relaxing and in one cell of its face, in O, Sc₂ at 1.2 Å, Sc₂ at 1.5 Å, O₇ at 2.3 Å (the cut goes through a plane of O₈, and leaves it partly filled, with O)", "Rb₂CaH₄ ends, before relaxing and in one cell of its face, in RbH, CaH₂ at 2.3 Å"], "other_endings": ["in the same DFT with Sc₂O₃ ending in O₂, Sc₂ at 1.2 Å, Sc₂ at 1.5 Å, O₆ at 2.3 Å (the cut goes through a plane of O₈, and leaves it partly filled, with O₂), which ranks 0.29 J/m² behind: valence offset +2.30 eV, conduction offset +1.04 eV, dipole −1.02 eV and work of separation 0.73 J/m², with a bare ionisation energy of 7.91 eV for Sc₂O₃ and H–Sc nearest across (its joined cell's furthest atom, of H, moved 1.29 Å; less sure, for a rearranged joined cell)"], "bonding": "shortest distance across 2.02 Å (H–Sc, the film's atom first); contacts within 1.17 times their covalent radii and 0.7 Å of both atoms' shortest: H–Sc 5.2 per nm² at 2.02–2.16 Å, Rb–O 11.4 per nm² at 2.61–3.28 Å, Ca–O 1.0 per nm² at 2.73 Å", "structure": {"cell_A": [[9.841, 0.0, 0.0], [0.0, 9.841, 0.0], [0.0, 0.0, 56.0]], "symbols": "O Sc Sc Sc Sc O O O O O O O O O O O Sc Sc Sc Sc Sc Sc Sc Sc O O O O O O O O O O O O Sc Sc Sc Sc Sc Sc Sc Sc O O O O O O O O O O O O Sc Sc Sc Sc Sc Sc Sc Sc O O O O O O O O O O O O Sc Sc Sc Sc Sc Sc Sc Sc O O O O O O O O O O O O Sc Sc Sc Sc Sc Sc Sc Sc O O O O O O O O O O O O Sc Sc Sc Sc Sc Sc Sc Sc O O O O O O O O O O O O Sc Sc Sc Sc Sc Sc Sc Sc O O O O O O O O O O O Sc Sc Sc Sc O H Rb Ca H H Rb H H Rb Ca H H Rb H H Rb Ca H H Rb H H Rb Ca H H Rb H H Rb Ca H H Rb H H Rb Ca H H Rb H H Rb Ca H H Rb H H Rb Ca H H Rb H H Rb Ca H H Rb H H Rb Ca H H Rb H H Rb Ca H H Rb H H Rb Ca H H Rb H H Rb Ca H H Rb H H Rb Ca H H Rb H H Rb Ca H H Rb H", "substrate_atoms": 160, "positions_from_the_learned_potential_A": [[8.39, 6.14, 7.33], [4.57, 7.18, 8.52], [9.37, 7.32, 8.49], [2.41, 0.12, 8.85], [7.64, 4.93, 8.7], [1.34, 8.16, 9.04], [8.88, 3.5, 9.4], [6.15, 6.56, 9.31], [3.66, 1.53, 9.33], [3.5, 5.94, 9.43], [8.45, 8.69, 9.49], [6.58, 0.97, 9.52], [6.22, 3.91, 9.79], [1.18, 1.06, 9.94], [8.75, 6.11, 9.98], [3.91, 8.7, 9.54], [7.35, 7.49, 10.79], [7.42, 2.4, 10.5], [2.57, 2.32, 10.83], [2.43, 7.29, 10.72], [5.1, 0.45, 10.54], [9.69, 4.53, 10.89], [9.76, 9.53, 10.78], [5.03, 5.15, 10.73], [8.8, 1.18, 11.7], [3.89, 3.72, 11.67], [5.93, 8.7, 11.67], [1.1, 6.07, 11.64], [3.43, 1.04, 12.04], [1.53, 8.73, 11.95], [6.45, 6.02, 12.02], [8.31, 3.84, 12.08], [3.75, 6.43, 12.09], [6.11, 1.56, 12.1], [8.65, 8.36, 12.18], [1.2, 3.4, 12.0], [2.49, 4.91, 12.82], [7.33, 0.06, 12.83], [9.48, 2.44, 13.19], [0.35, 7.39, 13.18], [5.26, 7.39, 13.17], [4.62, 2.43, 13.18], [7.37, 4.92, 13.54], [2.47, 9.83, 13.52], [6.09, 3.4, 14.24], [3.75, 8.32, 14.24], [1.17, 1.52, 14.24], [8.67, 6.44, 14.24], [6.44, 8.78, 14.34], [8.32, 1.07, 14.34], [3.4, 3.85, 14.34], [1.52, 5.99, 14.34], [1.07, 8.67, 14.69], [5.99, 6.09, 14.69], [3.85, 1.17, 14.69], [8.78, 3.75, 14.69], [2.46, 2.46, 15.63], [2.46, 7.38, 15.63], [7.38, 7.38, 15.63], [7.38, 2.46, 15.63], [0.0, 5.27, 15.63], [4.92, 9.49, 15.63], [4.92, 4.57, 15.63], [0.0, 0.35, 15.63], [3.85, 6.09, 16.57], [8.78, 8.67, 16.57], [1.07, 3.75, 16.57], [5.99, 1.17, 16.57], [8.32, 5.99, 16.92], [6.44, 3.85, 16.92], [1.52, 1.07, 16.92], [3.4, 8.78, 16.92], [8.67, 1.52, 17.03], [1.17, 6.44, 17.03], [3.75, 3.4, 17.03], [6.09, 8.32, 17.03], [7.38, 0.0, 17.74], [2.46, 4.92, 17.74], [4.57, 7.38, 18.09], [5.27, 2.46, 18.09], [0.35, 2.46, 18.09], [9.49, 7.38, 18.09], [2.46, 0.0, 18.44], [7.38, 4.92, 18.44], [1.17, 8.32, 19.16], [8.67, 3.4, 19.16], [6.09, 6.44, 19.16], [3.75, 1.52, 19.16], [1.52, 3.85, 19.26], [3.4, 5.99, 19.26], [8.32, 8.78, 19.26], [6.44, 1.07, 19.26], [5.99, 3.75, 19.61], [1.07, 1.17, 19.61], [8.78, 6.09, 19.61], [3.85, 8.67, 19.61], [7.38, 7.38, 20.55], [7.38, 2.46, 20.55], [2.46, 2.46, 20.55], [2.46, 7.38, 20.55], [4.92, 0.35, 20.55], [0.0, 4.57, 20.55], [0.0, 9.49, 20.55], [4.92, 5.27, 20.55], [8.78, 1.17, 21.49], [3.85, 3.75, 21.49], [5.99, 8.67, 21.49], [1.07, 6.09, 21.49], [3.4, 1.07, 21.84], [1.52, 8.78, 21.84], [6.44, 5.99, 21.84], [8.32, 3.85, 21.84], [3.75, 6.44, 21.95], [6.09, 1.52, 21.95], [8.67, 8.32, 21.95], [1.17, 3.4, 21.95], [2.48, 4.9, 22.63], [7.37, 0.03, 22.64], [9.49, 2.45, 23.0], [0.37, 7.4, 22.99], [5.23, 7.41, 22.98], [4.56, 2.45, 23.02], [7.35, 4.91, 23.35], [2.49, 9.81, 23.36], [6.08, 3.42, 24.04], [3.74, 8.29, 24.1], [1.19, 1.5, 24.02], [8.68, 6.41, 24.16], [6.4, 8.82, 24.12], [8.31, 1.09, 24.19], [3.39, 3.82, 24.2], [1.56, 6.0, 24.1], [1.06, 8.66, 24.49], [5.96, 6.13, 24.52], [3.89, 1.14, 24.54], [8.74, 3.75, 24.52], [2.49, 2.36, 25.47], [2.47, 7.4, 25.6], [7.33, 7.55, 25.28], [7.35, 2.51, 25.45], [0.17, 5.23, 25.25], [4.79, 9.41, 25.63], [4.85, 4.68, 25.46], [0.04, 0.33, 25.39], [3.6, 5.89, 26.45], [8.74, 8.72, 26.27], [1.08, 3.71, 26.25], [5.98, 1.13, 26.58], [6.36, 3.9, 26.67], [1.41, 1.07, 26.71], [3.35, 8.73, 26.74], [8.53, 1.64, 27.0], [0.9, 6.35, 26.79], [3.62, 3.26, 27.08], [6.21, 8.27, 26.77], [7.46, 9.68, 27.37], [2.13, 4.95, 27.55], [5.31, 2.63, 27.74], [0.39, 2.38, 27.76], [0.94, 3.86, 28.98], [6.33, 4.62, 48.67], [5.34, 7.57, 48.58], [4.36, 0.67, 46.38], [6.33, 9.53, 46.35], [3.36, 8.55, 46.36], [5.34, 7.56, 44.18], [4.36, 0.67, 44.07], [5.34, 7.56, 41.29], [6.32, 4.61, 41.17], [5.34, 7.56, 38.98], [3.37, 8.55, 38.98], [6.32, 9.53, 38.98], [4.35, 0.68, 36.78], [5.34, 7.56, 36.67], [6.32, 4.61, 33.88], [5.34, 7.56, 33.77], [6.31, 4.63, 31.64], [4.33, 5.6, 31.71], [7.25, 6.61, 31.41], [4.83, 7.31, 28.75], [4.88, 1.27, 29.35], [8.3, 8.55, 48.67], [7.31, 1.67, 48.58], [6.32, 4.61, 46.38], [8.29, 3.63, 46.35], [5.33, 2.65, 46.36], [7.31, 1.66, 44.18], [6.32, 4.61, 44.07], [7.31, 1.66, 41.29], [8.29, 8.55, 41.17], [7.31, 1.66, 38.98], [5.34, 2.65, 38.98], [8.29, 3.63, 38.98], [6.32, 4.61, 36.78], [7.31, 1.66, 36.67], [8.29, 8.55, 33.88], [7.31, 1.66, 33.77], [8.28, 8.59, 31.58], [6.35, 9.58, 31.77], [9.17, 0.76, 31.91], [7.45, 1.71, 30.07], [5.95, 3.87, 29.39], [2.39, 6.59, 48.67], [1.4, 9.54, 48.58], [0.42, 2.64, 46.38], [2.39, 1.66, 46.35], [9.27, 0.68, 46.36], [1.4, 9.53, 44.18], [0.42, 2.64, 44.07], [1.4, 9.53, 41.29], [2.39, 6.58, 41.17], [1.4, 9.53, 38.98], [9.28, 0.68, 38.98], [2.38, 1.66, 38.98], [0.42, 2.64, 36.78], [1.4, 9.53, 36.67], [2.39, 6.58, 33.88], [1.4, 9.53, 33.77], [2.31, 6.54, 31.56], [0.33, 7.49, 31.27], [3.35, 8.5, 31.33], [1.44, 8.88, 28.66], [0.22, 1.34, 29.48], [4.36, 0.68, 48.67], [3.37, 3.63, 48.58], [2.39, 6.58, 46.38], [4.36, 5.6, 46.35], [1.4, 4.61, 46.36], [3.37, 3.63, 44.18], [2.39, 6.58, 44.07], [3.37, 3.63, 41.29], [4.35, 0.68, 41.17], [3.37, 3.63, 38.98], [1.4, 4.62, 38.98], [4.35, 5.6, 38.98], [2.38, 6.58, 36.78], [3.37, 3.63, 36.67], [4.36, 0.68, 33.88], [3.37, 3.63, 33.77], [4.36, 0.62, 31.6], [2.42, 1.64, 31.75], [5.39, 2.61, 31.88], [3.36, 3.54, 30.15], [2.54, 6.08, 29.31], [0.43, 2.65, 48.67], [9.28, 5.6, 48.58], [8.29, 8.55, 46.38], [0.42, 7.57, 46.35], [7.3, 6.58, 46.36], [9.27, 5.6, 44.18], [8.29, 8.55, 44.07], [9.28, 5.6, 41.29], [0.42, 2.64, 41.17], [9.27, 5.6, 38.98], [7.31, 6.58, 38.98], [0.41, 7.56, 38.98], [8.29, 8.55, 36.78], [9.28, 5.59, 36.67], [0.42, 2.64, 33.88], [9.27, 5.6, 33.77], [0.48, 2.69, 31.33], [8.33, 3.76, 31.54], [1.52, 4.55, 31.95], [8.78, 5.86, 28.92], [7.88, 8.93, 29.24]], "relaxed_positions_A": [[8.39, 6.14, 7.33], [4.57, 7.18, 8.52], [9.37, 7.32, 8.49], [2.41, 0.12, 8.85], [7.64, 4.93, 8.7], [1.34, 8.16, 9.04], [8.88, 3.5, 9.4], [6.15, 6.56, 9.31], [3.66, 1.53, 9.33], [3.5, 5.94, 9.43], [8.45, 8.69, 9.49], [6.58, 0.97, 9.52], [6.22, 3.91, 9.79], [1.18, 1.06, 9.94], [8.75, 6.11, 9.98], [3.91, 8.7, 9.54], [7.35, 7.49, 10.79], [7.42, 2.4, 10.5], [2.57, 2.32, 10.83], [2.43, 7.29, 10.72], [5.1, 0.45, 10.54], [9.69, 4.53, 10.89], [9.76, 9.53, 10.78], [5.03, 5.15, 10.73], [8.8, 1.18, 11.7], [3.89, 3.72, 11.67], [5.93, 8.7, 11.67], [1.1, 6.07, 11.64], [3.43, 1.04, 12.04], [1.53, 8.73, 11.95], [6.45, 6.02, 12.02], [8.31, 3.84, 12.08], [3.75, 6.43, 12.09], [6.11, 1.56, 12.1], [8.65, 8.36, 12.18], [1.2, 3.4, 12.0], [2.49, 4.91, 12.82], [7.33, 0.06, 12.83], [9.48, 2.44, 13.19], [0.35, 7.39, 13.18], [5.26, 7.39, 13.17], [4.62, 2.43, 13.18], [7.37, 4.92, 13.54], [2.47, 9.83, 13.52], [6.09, 3.4, 14.24], [3.75, 8.32, 14.24], [1.17, 1.52, 14.24], [8.67, 6.44, 14.24], [6.44, 8.78, 14.34], [8.32, 1.07, 14.34], [3.4, 3.85, 14.34], [1.52, 5.99, 14.34], [1.07, 8.67, 14.69], [5.99, 6.09, 14.69], [3.85, 1.17, 14.69], [8.78, 3.75, 14.69], [2.46, 2.46, 15.63], [2.46, 7.38, 15.63], [7.38, 7.38, 15.63], [7.38, 2.46, 15.63], [0.0, 5.27, 15.63], [4.92, 9.49, 15.63], [4.92, 4.57, 15.63], [0.0, 0.35, 15.63], [3.85, 6.09, 16.57], [8.78, 8.67, 16.57], [1.07, 3.75, 16.57], [5.99, 1.17, 16.57], [8.32, 5.99, 16.92], [6.44, 3.85, 16.92], [1.52, 1.07, 16.92], [3.4, 8.78, 16.92], [8.67, 1.52, 17.03], [1.17, 6.44, 17.03], [3.75, 3.4, 17.03], [6.09, 8.32, 17.03], [7.38, 0.0, 17.74], [2.46, 4.92, 17.74], [4.57, 7.38, 18.09], [5.27, 2.46, 18.09], [0.35, 2.46, 18.09], [9.49, 7.38, 18.09], [2.46, 0.0, 18.44], [7.38, 4.92, 18.44], [1.17, 8.32, 19.16], [8.67, 3.4, 19.16], [6.09, 6.44, 19.16], [3.75, 1.52, 19.16], [1.52, 3.85, 19.26], [3.4, 5.99, 19.26], [8.32, 8.78, 19.26], [6.44, 1.07, 19.26], [5.99, 3.75, 19.61], [1.07, 1.17, 19.61], [8.78, 6.09, 19.61], [3.85, 8.67, 19.61], [7.38, 7.38, 20.55], [7.38, 2.46, 20.55], [2.46, 2.46, 20.55], [2.46, 7.38, 20.55], [4.92, 0.35, 20.55], [0.0, 4.57, 20.55], [0.0, 9.49, 20.55], [4.92, 5.27, 20.55], [8.78, 1.17, 21.49], [3.85, 3.75, 21.49], [5.99, 8.67, 21.49], [1.07, 6.09, 21.49], [3.4, 1.07, 21.84], [1.52, 8.78, 21.84], [6.44, 5.99, 21.84], [8.32, 3.85, 21.84], [3.75, 6.44, 21.95], [6.09, 1.52, 21.95], [8.67, 8.32, 21.95], [1.17, 3.4, 21.95], [2.48, 4.9, 22.64], [7.37, 0.03, 22.64], [9.49, 2.46, 23.0], [0.37, 7.4, 23.0], [5.23, 7.4, 23.0], [4.56, 2.45, 23.03], [7.35, 4.91, 23.36], [2.49, 9.81, 23.37], [6.08, 3.42, 24.05], [3.74, 8.29, 24.11], [1.19, 1.51, 24.03], [8.68, 6.42, 24.17], [6.41, 8.82, 24.13], [8.31, 1.09, 24.19], [3.39, 3.82, 24.2], [1.56, 6.0, 24.11], [1.06, 8.67, 24.5], [5.96, 6.12, 24.52], [3.89, 1.15, 24.54], [8.75, 3.75, 24.53], [2.49, 2.37, 25.48], [2.47, 7.41, 25.6], [7.33, 7.55, 25.3], [7.35, 2.51, 25.45], [0.17, 5.24, 25.27], [4.79, 9.41, 25.64], [4.84, 4.67, 25.48], [0.04, 0.34, 25.4], [3.59, 5.9, 26.44], [8.72, 8.74, 26.27], [1.09, 3.72, 26.25], [5.99, 1.14, 26.58], [6.38, 3.9, 26.67], [1.43, 1.08, 26.71], [3.35, 8.74, 26.74], [8.55, 1.64, 26.99], [0.9, 6.36, 26.8], [3.65, 3.28, 27.05], [6.21, 8.27, 26.79], [7.45, 9.69, 27.38], [2.14, 4.96, 27.56], [5.32, 2.65, 27.75], [0.4, 2.39, 27.76], [0.98, 3.86, 28.97], [6.34, 4.62, 48.71], [5.35, 7.58, 48.62], [4.36, 0.68, 46.42], [6.33, 9.54, 46.39], [3.37, 8.55, 46.4], [5.34, 7.57, 44.22], [4.36, 0.68, 44.11], [5.35, 7.57, 41.32], [6.33, 4.62, 41.21], [5.34, 7.57, 39.02], [3.38, 8.56, 39.01], [6.32, 9.54, 39.02], [4.36, 0.68, 36.82], [5.35, 7.57, 36.71], [6.33, 4.62, 33.92], [5.34, 7.57, 33.81], [6.31, 4.65, 31.67], [4.35, 5.62, 31.7], [7.23, 6.64, 31.41], [4.87, 7.31, 28.82], [4.9, 1.27, 29.33], [8.31, 8.56, 48.71], [7.31, 1.67, 48.62], [6.33, 4.61, 46.42], [8.3, 3.63, 46.39], [5.34, 2.65, 46.4], [7.31, 1.66, 44.22], [6.33, 4.62, 44.11], [7.31, 1.66, 41.32], [8.3, 8.55, 41.21], [7.31, 1.66, 39.02], [5.35, 2.65, 39.01], [8.29, 3.63, 39.02], [6.33, 4.62, 36.82], [7.31, 1.66, 36.71], [8.3, 8.55, 33.92], [7.31, 1.66, 33.81], [8.29, 8.6, 31.61], [6.36, 9.6, 31.78], [9.19, 0.77, 31.92], [7.46, 1.73, 30.09], [5.95, 3.91, 29.39], [2.4, 6.59, 48.71], [1.41, 9.54, 48.62], [0.43, 2.65, 46.42], [2.4, 1.66, 46.39], [9.28, 0.68, 46.4], [1.41, 9.54, 44.22], [0.43, 2.65, 44.11], [1.41, 9.54, 41.32], [2.39, 6.59, 41.21], [1.41, 9.54, 39.02], [9.28, 0.68, 39.01], [2.39, 1.66, 39.02], [0.42, 2.65, 36.82], [1.41, 9.54, 36.71], [2.39, 6.58, 33.92], [1.41, 9.54, 33.81], [2.33, 6.54, 31.59], [0.33, 7.48, 31.3], [3.35, 8.51, 31.32], [1.46, 8.87, 28.7], [0.23, 1.36, 29.49], [4.37, 0.69, 48.71], [3.38, 3.64, 48.62], [2.39, 6.58, 46.42], [4.36, 5.6, 46.39], [1.4, 4.62, 46.4], [3.38, 3.63, 44.22], [2.39, 6.58, 44.11], [3.38, 3.63, 41.32], [4.36, 0.68, 41.21], [3.38, 3.63, 39.02], [1.41, 4.62, 39.01], [4.36, 5.6, 39.02], [2.39, 6.59, 36.82], [3.38, 3.63, 36.71], [4.36, 0.68, 33.92], [3.38, 3.63, 33.81], [4.37, 0.62, 31.63], [2.43, 1.64, 31.76], [5.4, 2.62, 31.89], [3.37, 3.55, 30.15], [2.54, 6.1, 29.31], [0.43, 2.65, 48.71], [9.28, 5.61, 48.62], [8.3, 8.55, 46.42], [0.43, 7.57, 46.39], [7.31, 6.59, 46.4], [9.28, 5.6, 44.22], [8.3, 8.55, 44.11], [9.28, 5.6, 41.32], [0.42, 2.65, 41.21], [9.28, 5.6, 39.02], [7.32, 6.59, 39.01], [0.42, 7.57, 39.02], [8.3, 8.55, 36.82], [9.28, 5.6, 36.71], [0.43, 2.65, 33.92], [9.28, 5.6, 33.81], [0.5, 2.69, 31.38], [8.37, 3.82, 31.5], [1.52, 4.55, 31.96], [8.85, 5.86, 29.04], [7.87, 8.96, 29.25]], "largest_force_eV_per_A": 0.061}, "notes_on_the_results": {"warnings": ["Sc₂O₃'s bare levels, and so the dipole, are those of its partly filled plane, and may be far from a real surface's. So may the line-up, where the crystals hardly bond.", "The joined cell has rearranged, moving an atom of H in Rb₂CaH₄ by 1.3 Å, and another search could end elsewhere."]}, "run_times": ["structure search with the learned potential PET-MAD and D3 (265 atoms): 767 s on 16 vCPUs (AMD EPYC).", "r²SCAN+rVV10 potentials and edges of a bulk crystal in our DFT code, 2 runs (7 to 40 atoms): 9 to 10 s each on 16 vCPUs (AMD EPYC, Intel Xeon).", "HSE06 band edges of a bulk crystal in our DFT code (40 atoms): 41 s on 60 vCPUs (AMD EPYC).", "HSE06 band edges of a bulk crystal in our DFT code (7 atoms): 9 s on 16 vCPUs (Intel Xeon).", "r²SCAN+rVV10 relaxation of a slab in our DFT code, 5 runs (105 to 265 atoms): 32 to 911 s each on 16 vCPUs (Intel Xeon).", "r²SCAN+rVV10 single point of a slab in our DFT code, 5 runs (105 to 265 atoms): 21 to 239 s each on 16 vCPUs (Intel Xeon)."]}